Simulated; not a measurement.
{"formula": "Ca2AgIn7", "space_group": "P-4m2", "property": "plasma frequency and Fermi velocity", "method": {"name": "r²SCAN", "program": "The DFT code and BoltzTraP2 26.3.1", "known_error": "In our tests on 28 metals, its plasma frequencies missed the measured ones by 13% in the median and were mostly too high, most of all in the magnets Fe and FeSn, at 1.7 and 2.6 times the measured."}, "notes": ["BoltzTraP2 interpolated the bands from 1276 irreducible k-points. The sums over the Fermi surface are at 300 K, without spin–orbit coupling. The plasma frequency is Drude's, unscreened. All electrons are taken to have one mean free path λ, which isn't calculated. Correlations that make electrons heavier are left out."], "structure": {"cell": {"a": 4.626, "c": 12.499}, "sites": [["Ca", "2g", 0, 0.5, 0.2305], ["Ag", "1a", 0, 0, 0], ["In", "1b", 0.5, 0.5, 0], ["In", "1c", 0.5, 0.5, 0.5], ["In", "1d", 0, 0, 0.5], ["In", "2g", 0, 0.5, 0.6456], ["In", "2g", 0, 0.5, 0.8661]], "relaxed_in": "r²SCAN", "starting_structure": "a guess, made by putting other elements into another crystal's structure, and relaxing or resizing it with learned potentials"}, "values": {"plasma_frequency_eV": 4.24, "rms_fermi_velocity_1e5_m_per_s": 9.18, "resistivity_times_mean_free_path_1e-16_ohm_m2": 26.0, "lowest_plasma_frequency_eV": 2.16, "highest_plasma_frequency_eV": 4.96, "resistivity_times_mean_free_path_along_best_axis_1e-16_ohm_m2": 19.2, "resistivity_times_mean_free_path_along_worst_axis_1e-16_ohm_m2": 91.2}, "ground_state": {"method": "r²SCAN", "program": "dft", "energy_above_hull_meV_per_atom": 64, "magnetic_order": "none"}, "notes_on_the_results": {"notes": ["The plasma frequency is 4.96 eV in the ab plane and 2.16 along c, with a root mean square of 4.24. On their own k-mesh, these sums have 0.22 states per eV and atom at the Fermi level.", "The resistivity times λ is 19.2 × 10⁻¹⁶ Ω m² in the ab plane and 91.2 along c, with a harmonic mean of 26.0."]}, "run_times": {"this_property": ["r²SCAN single point with band energies (10 atoms, 196 k-points, bands at 40 k-points): 42 s on 4 vCPUs (Intel Xeon).", "r²SCAN single point with band energies, 8 runs (10 atoms, 196 k-points): from 17 s (bands at 90 k-points) to 87 s (bands at 1,276 k-points) on 16 vCPUs (Intel Xeon), summing to 5.8 min.", "BoltzTraP2, band interpolation and Boltzmann transport, 5 runs (10 atoms): from 7 s (5 bands, 40 irreducible k-points) to 15 s (6 bands, 1,276 irreducible k-points) on 4 vCPUs (Intel Xeon), summing to 45 s.", "Together these used 99 vCPU-minutes."]}}